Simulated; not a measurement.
{"formula": "Co5PtS8", "space_group": "F-43m", "property": "plasma frequency and Fermi velocity", "method": {"name": "r²SCAN", "program": "The DFT code and BoltzTraP2 26.3.1", "known_error": "In our tests on 28 metals, its plasma frequencies missed the measured ones by 13% in the median and were mostly too high, most of all in the magnets Fe and FeSn, at 1.7 and 2.6 times the measured."}, "notes": ["BoltzTraP2 interpolated the bands from 249 irreducible k-points. The sums over the Fermi surface are at 300 K, without spin–orbit coupling. The plasma frequency is Drude's, unscreened. All electrons are taken to have one mean free path λ, which isn't calculated. Correlations that make electrons heavier are left out.", "These are the figures of the magnetic order that is given, and can change much with that order.", "The remaining notes are on the crystal's structure and ground state.", "Without a U, r²SCAN can turn an insulating sulfide or selenide with moments into a metal, as r²SCAN did GaV₄S₈ in our tests, though most such metals had no gap in HSE06 either.", "r²SCAN can give a metal moments that are too large, or that the real one lacks, and can choose the wrong order."], "values": {"plasma_frequency_eV": 1.6, "rms_fermi_velocity_1e5_m_per_s": 2.03, "resistivity_times_mean_free_path_1e-16_ohm_m2": 45.0, "spin_polarisation_of_current_percent": 86}, "structure": {"cell": {"a": 9.466}, "sites": [["Co", "4a", 0, 0, 0], ["Co", "16e", 0.625, 0.625, 0.625], ["Pt", "4c", 0.25, 0.25, 0.25], ["S", "16e", 0.3897, 0.3897, 0.3897], ["S", "16e", 0.8641, 0.8641, 0.8641]], "relaxed_in": "r²SCAN", "starting_structure": "a guess, made by putting other elements into another crystal's structure, and relaxing or resizing it with learned potentials"}, "ground_state": {"method": "r²SCAN", "program": "dft", "energy_above_hull_meV_per_atom": 51, "magnetic_order": "ferromagnetic"}, "notes_on_the_results": {"notes": ["The mean plasma frequency is 1.54 eV for the majority spin and 0.42 eV for the minority spin, which add in squares. In these sums the two spins have 0.31 and 0.05 states per eV and atom, with root-mean-square velocities of 2.12 and 1.42 × 10⁵ m/s. With one relaxation time, the current's spin polarisation is 86%, in favour of the majority spin."]}, "run_times": {"this_property": ["r²SCAN single point with band energies, 7 runs (14 atoms, 8×8×8 k-mesh, spin-polarised): from 18 s (bands at 20 k-points) to 74 s (bands at 320 k-points) on 16 vCPUs (AMD EPYC), summing to 5.1 min.", "BoltzTraP2, band interpolation and Boltzmann transport, 4 runs (14 atoms, 12 bands): from 5 s (45 irreducible k-points) to 7 s (249 irreducible k-points) on 4 vCPUs (AMD EPYC), summing to 24 s.", "Together these used 83 vCPU-minutes."]}}